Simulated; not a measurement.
{"series": "Adsorption of compounds of Ta on Si(111), with one CH₃ on each top Si atom", "what_changes": "the ligands", "about": "These values are gathered from the members' own records, and the series may have further members that aren't given here. A pair of members is compared in the methods that have both. The methods disagree on it if two put it in opposite orders, each by more than any stated margin, and it's otherwise too close to tell if one is within that margin. Signs are counted likewise. A percentage is null where the mean size is within the margin. Agreement between methods doesn't show that they're right.", "quantities": [{"quantity": "adsorption energy, in eV", "methods_and_checks": ["Plane-wave PAW DFT, with one adsorbate in a periodic slab's cell. A learned potential proposed the poses, r²SCAN+rVV10 relaxed the best, and the other functionals took its lowest structure, which they relaxed again on metals and left as it was elsewhere, so another form may be lower in them. Each value is for the lowest structure found in which the adsorbate stays whole, counted from the clean slab and the free adsorbate, and is negative for binding. A member that reacted in every start, or in effect in its lowest structure, is missing. Reactions weren't searched for and no barrier was calculated, so a member with no remark on a lower product may be only metastable too. Members can also differ in their cell, as each one's coverage shows, and unlike surfaces in their slab's thickness and in how fully they're ended."], "members": [{"member": "TaCl5", "note": "0.9 per nm²; no bond to the surface; its class is unchecked against measurements; its own record has a doubt", "r²SCAN+rVV10": -0.41, "rev-vdW-DF2": -0.35, "RPBE-D3": -0.39, "HSE06-D3": -0.49}, {"member": "Ta(NMe2)5", "note": "0.9 per nm²; no bond to the surface; its class is unchecked against measurements", "r²SCAN+rVV10": -0.62, "rev-vdW-DF2": -0.57, "RPBE-D3": -0.59, "HSE06-D3": -0.65, "ωB97M-V": -0.72}, {"member": "Ta(NtBu)(NEt2)3", "note": "0.7 per nm²; no bond to the surface; its class is unchecked against measurements", "r²SCAN+rVV10": -0.81, "rev-vdW-DF2": -0.74, "HSE06-D3": -0.84, "ωB97M-V": -0.94}]}]}